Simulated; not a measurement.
{"title": "Ir dissolved in ordered Ti₂CN", "series": ["Guests in ordered Ti₂CN, between the sites", "Guests in ordered Ti₂CN, on the C site", "Guests in ordered Ti₂CN, on the N site", "Guests in ordered Ti₂CN, on the Ti site", "Ir in conducting nitrides, between the sites", "Ir in conducting nitrides, on a metal's site", "Ir in conducting nitrides, on a non-metal's site"], "method": "Plane-wave PAW DFT in our DFT code, in a neutral periodic cell of the ideal crystal, of fixed size, at 0 K, with no zero-point energy or spin–orbit coupling. The learned potential PET-OMat-S 1.0 proposed starting structures, and gives none of the values. r²SCAN relaxed them with quicker settings: a 2×2×2 k-mesh, a smearing of 0.2 eV, coarser grids, larger cores for a host's late metals, and plane waves that fade out around 390 eV. r²SCAN's energies are single points at those structures, on a 6×6×6 mesh (interpolated from a coarser one) with that cutoff at 570 eV and a search for lower electronic and magnetic states, and are extrapolated from a smearing of 0.1 eV to none. PBEsol, RPBE and optB86b-vdW gave single points on the coarse mesh, with spin only where r²SCAN has moments and with those structures stretched to each one's own lattice, and take r²SCAN's correction for the mesh.", "definitions": "A solution energy is that of putting one guest atom in the crystal, and is positive where that costs energy. The guest comes from face-centred cubic Ir. A removed host atom joins its own pure element (hexagonal close-packed Ti; diamond; N₂ gas), so energies for different sites aren't for one equilibrium. A relaxation volume is by how much the defect would swell the crystal at a fixed shape (which the bulk modulus also assumes), from the cell's pressure. The strain energy is roughly what that swelling would take off the solution energy, and hasn't been taken off.", "known_errors": "These solution energies haven't been checked against measurements. In tests, a final mesh 1.6 times as dense moved 9 solution energies by 0.03 eV on average (0.9% of their size, and 0.06 eV at most). Cells of twice the size moved 15 solution energies by 0.05 eV on average (1.4% of their size, and 0.19 eV at most). VASP in our DFT code's place moved 9 solution energies by 0.01 eV on average (0.3% of their size, and 0.03 eV at most).", "host": {"name": "ordered Ti₂CN", "structure": "rock salt with C and N in the γ-LiFeO₂ order, as a model of the random alloy", "space_group": "I4_1/amd (141)", "r²SCAN lattice constants, Å": [4.272, 4.272, 8.582], "r²SCAN bulk modulus, GPa": 280, "supercell": "128 sites, at least 12.08 Å from their images", "formation energy, eV per atom": {"r²SCAN": -1.54, "PBEsol": -1.47, "RPBE": -1.24, "optB86b-vdW": -1.49}, "r²SCAN mean Bader charges, e": {"Ti": 1.83, "C": -1.9, "N": -1.76}}, "sites": {"on the Ti site": {"solution energy, eV": {"against pure Ti": {"r²SCAN": 5.26, "PBEsol": 5.16, "RPBE": 4.97, "optB86b-vdW": 5.18}}, "agreement": "r²SCAN, PBEsol, RPBE and optB86b-vdW put it from 4.97 to 5.26 eV, a spread of 6% of r²SCAN's value.", "in r²SCAN": {"guest's nearest atoms' distances, Å": {"C": [2.08, 2.16, 2.16], "N": [2.15, 2.15, 2.25]}, "guest's Bader charge, e": 0.78, "guest's Bader volume, Å³": 13.3, "guest's moment, μB": 0.0, "relaxation volume, Å³": 1.0, "those distances in the perfect crystal, Å": {"C": [2.12, 2.14, 2.14], "N": [2.14, 2.14, 2.17]}, "guest's distance from the site, Å": 0.09, "largest move of a host atom, Å": 0.06, "strain energy of the fixed cell, eV": 0.0, "atoms around the guest (x y z from it, Å)": "C 0.00 0.00 2.08; N -2.15 0.00 -0.10; N 2.15 0.00 -0.10; C 0.00 -2.15 -0.11; C 0.00 2.15 -0.11; N 0.00 0.00 -2.25; Ti 0.00 -2.14 2.00; Ti 0.00 2.14 2.00; Ti -2.16 0.00 2.06; Ti 2.16 0.00 2.06; Ti -2.14 -2.13 -0.14; Ti -2.14 2.13 -0.14; Ti 2.14 -2.13 -0.14; Ti 2.14 2.13 -0.14; Ti 0.00 -2.13 -2.24; Ti 0.00 2.13 -2.24; Ti -2.14 0.00 -2.29; Ti 2.14 0.00 -2.29"}}, "on the C site": {"solution energy, eV": {"against pure C": {"r²SCAN": 6.03, "PBEsol": 5.97, "RPBE": 5.66, "optB86b-vdW": 5.83}}, "agreement": "r²SCAN, PBEsol, RPBE and optB86b-vdW put it from 5.66 to 6.03 eV, a spread of 6% of r²SCAN's value.", "in r²SCAN": {"guest's nearest atoms' distances, Å": {"Ti": [2.33, 2.33, 2.34, 2.34, 2.36, 2.36]}, "guest's Bader charge, e": -1.36, "guest's Bader volume, Å³": 18.7, "guest's moment, μB": 0.0, "relaxation volume, Å³": 15.0, "those distances in the perfect crystal, Å": {"Ti": [2.12, 2.12, 2.14, 2.14, 2.14, 2.14]}, "guest's distance from the site, Å": 0.0, "largest move of a host atom, Å": 0.24, "strain energy of the fixed cell, eV": 0.16, "atoms around the guest (x y z from it, Å)": "Ti 0.00 -2.33 0.01; Ti 0.00 2.33 0.01; Ti 2.34 0.00 -0.01; Ti -2.34 0.00 -0.01; Ti 0.00 0.00 -2.36; Ti 0.00 0.00 2.36; C 0.00 -2.16 2.16; C 0.00 2.16 2.16; C 2.16 0.00 -2.17; C -2.16 0.00 -2.17; N 2.16 -2.16 0.00; N 2.16 2.16 0.00; N -2.16 -2.16 0.00; N -2.16 2.16 0.00; N 0.00 -2.16 -2.17; N 0.00 2.16 -2.17; N 2.16 0.00 2.17; N -2.16 0.00 2.17"}}, "on the N site": {"solution energy, eV": {"against pure N": {"r²SCAN": 7.91, "PBEsol": 8.11, "RPBE": 6.97, "optB86b-vdW": 7.88}}, "agreement": "r²SCAN, PBEsol, RPBE and optB86b-vdW put it from 6.97 to 8.11 eV, a spread of 14% of r²SCAN's value.", "in r²SCAN": {"guest's nearest atoms' distances, Å": {"Ti": [2.34, 2.35, 2.36, 2.36, 2.36, 2.36], "C": [3.05]}, "guest's Bader charge, e": -1.33, "guest's Bader volume, Å³": 18.6, "guest's moment, μB": 0.0, "relaxation volume, Å³": 16.8, "those distances in the perfect crystal, Å": {"Ti": [2.14, 2.14, 2.14, 2.14, 2.17, 2.17]}, "guest's distance from the site, Å": 0.01, "largest move of a host atom, Å": 0.23, "strain energy of the fixed cell, eV": 0.2, "atoms around the guest (x y z from it, Å)": "Ti 0.00 -0.01 -2.34; Ti 0.00 -0.01 2.35; Ti 0.00 2.36 0.00; Ti 0.00 -2.36 0.00; Ti -2.36 -0.01 0.01; Ti 2.36 -0.01 0.01; C -2.16 2.15 0.00; C 2.16 2.15 0.00; C -2.16 -2.16 0.00; C 0.00 2.16 -2.17; C 2.16 -2.16 0.00; C 0.00 -2.17 -2.17; C -2.16 -0.01 2.17; C 2.17 -0.01 2.17; N 0.00 2.16 2.19; N -2.17 -0.01 -2.18; N 2.17 -0.01 -2.18; N 0.00 -2.17 2.18"}}, "added, as an interstitial": {"solution energy, eV": {"r²SCAN": 9.65, "PBEsol": 9.75, "RPBE": 9.03, "optB86b-vdW": 9.59}, "agreement": "r²SCAN, PBEsol, RPBE and optB86b-vdW put it from 9.03 to 9.75 eV, a spread of 7% of r²SCAN's value.", "in r²SCAN": {"form": "The guest lies off the sites, 1.15 Å from the nearest. Empty or shared site: Ti (1.2 Å from the guest). An atom of Ti (2.1 Å from the guest) lies off the sites, 1.89 Å from an atom of N.", "guest's nearest atoms' distances, Å": {"N": [1.94], "C": [1.94, 1.99], "Ti": [2.11, 2.4, 2.44, 2.49]}, "guest's Bader charge, e": -0.1, "guest's Bader volume, Å³": 14.3, "guest's moment, μB": 0.0, "relaxation volume, Å³": 27.0, "atoms around the guest (x y z from it, Å)": "N 0.63 -1.66 0.77; C 0.57 0.78 -1.69; C -1.70 0.78 0.68; Ti 0.99 1.37 1.27; Ti 0.68 -1.54 -1.71; Ti -1.76 -1.50 0.78; Ti -1.69 0.86 -1.61; N -1.60 -1.43 -1.52; C 2.83 0.82 0.74; Ti 2.68 -1.37 0.72; Ti 2.69 0.77 -1.42; N 0.59 0.78 3.02; Ti 0.56 -1.39 2.85; N 0.59 3.12 0.68; Ti 0.57 2.90 -1.50; Ti -1.60 0.77 2.81; N 2.70 -1.39 -1.49; Ti -1.59 2.92 0.71", "strain energy of the fixed cell, eV": 0.51}}}, "run_times": ["r²SCAN relaxation of the perfect supercell, in our DFT code (128 atoms): 63 s on 16 vCPUs (AMD EPYC).", "r²SCAN single points at the full cutoff, on the fine mesh with a search for lower electronic states, and on the coarse mesh, in our DFT code, 8 runs (128 to 129 atoms): 40 to 52 s each on one H100.", "single points in PBEsol, RPBE, optB86b-vdW, in our DFT code, 5 runs (128 to 129 atoms): 10 to 25 s each on one H100.", "relaxations of a reference crystal or molecule in each functional, in our DFT code, 10 runs (1 to 8 atoms): 7 to 167 s each on 8 vCPUs (AMD EPYC).", "a search for single sites' forms with the learned potential PET-OMat-S 1.0, which only proposes structures, 3 runs (128 atoms): 66 to 129 s each on 4 vCPUs (AMD EPYC).", "r²SCAN relaxations of one site, in our DFT code, 3 runs (128 atoms): 186 to 223 s each on 8 vCPUs (AMD EPYC 9755).", "a search for forms and paths with the learned potential PET-OMat-S 1.0, which only proposes structures (129 atoms): 1,391 s on 8 vCPUs (AMD EPYC).", "a stretch of the search for the lowest path, which is many r²SCAN relaxations and elastic bands, in our DFT code (129 atoms): 329 s on one H100."]}